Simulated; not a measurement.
{"series": "Guests at the Σ9 (221)[1-10] symmetric tilt boundary of Ir (fcc)", "what_changes": "the guest", "about": "These values are gathered from the members' own records, and the series may have further members that aren't given here. A pair of members is compared in the methods that have both. The methods disagree on it if two put it in opposite orders, each by more than any stated margin, and it's otherwise too close to tell if one is within that margin. Signs are counted likewise. A percentage is null where the mean size is within the margin. Agreement between methods doesn't show that they're right.", "quantities": [{"quantity": "segregation energy, in eV: the guest's lowest form at the boundary less its lowest in the bulk, so negative where it's bound", "methods_and_checks": [{"for": ["H", "B", "C", "N", "O", "F", "Mg", "Al", "Si", "P", "S", "Cl", "Ti", "Cu", "Mo", "Ru", "Ta", "W", "Th"], "about": "r²SCAN relaxations, from a learned potential's search, with the other methods as single points on those structures, scaled to their own lattices. They're at 0 K, with one guest in a small periodic cell. In our tests on 14 cases in metals, twice the area moved the lowest segregation energy by 0.04 eV on average (6% of the mean size, and at most 0.20 eV), and the change in the work of separation by 0.05 eV on average (5% of the mean size, and at most 0.39 eV). Harder searches on other potentials found a form over 0.05 eV lower, in the bulk or at the boundary, in none of 40 random cases, and on the faces in 1 of 40. This sort missed its lab check, of segregation energies in metals. Differences between guests' enthalpies in one metal were off by 0.43 eV, or 139% of their measured size. The median of three of our higher-energy boundaries stood for a polycrystal. Ours is the lowest site's energy at 0 K, while a measurement is made hot, and averages over many sites."}, {"for": ["Mn", "Co"], "about": "r²SCAN relaxations, from a learned potential's search, with the other methods as single points on those structures, scaled to their own lattices. They're at 0 K, with one guest in a small periodic cell. In our tests on 14 cases in metals, twice the area moved the lowest segregation energy by 0.04 eV on average (6% of the mean size, and at most 0.20 eV), and the change in the work of separation by 0.05 eV on average (5% of the mean size, and at most 0.39 eV). Harder searches on other potentials found a form over 0.05 eV lower, in the bulk or at the boundary, in none of 40 random cases, and on the faces in 1 of 40. This sort missed its lab check, of segregation energies in metals. Differences between guests' enthalpies in one metal were off by 0.43 eV, or 139% of their measured size. The median of three of our higher-energy boundaries stood for a polycrystal. Ours is the lowest site's energy at 0 K, while a measurement is made hot, and averages over many sites."}], "members": [{"member": "H", "r²SCAN": -0.88, "PBEsol": -0.82, "RPBE": -0.78}, {"member": "B", "r²SCAN": -1.74, "PBEsol": -1.9, "RPBE": -1.55}, {"member": "C", "r²SCAN": -1.74, "PBEsol": -1.71, "RPBE": -1.52}, {"member": "N", "r²SCAN": -1.14, "PBEsol": -1.39, "RPBE": -1.08}, {"member": "O", "r²SCAN": -0.85, "PBEsol": -0.98, "RPBE": -0.86}, {"member": "F", "r²SCAN": -1.78, "PBEsol": -1.73, "RPBE": -1.66}, {"member": "Mg", "r²SCAN": -0.24, "RPBE": -0.21}, {"member": "Al", "r²SCAN": -0.15, "PBEsol": -0.13, "RPBE": -0.13}, {"member": "Si", "r²SCAN": -0.71, "PBEsol": -0.59, "RPBE": -0.67}, {"member": "P", "r²SCAN": -2.12, "PBEsol": -2.01, "RPBE": -1.92}, {"member": "S", "r²SCAN": -1.55, "PBEsol": -1.48, "RPBE": -1.37}, {"member": "Cl", "r²SCAN": -1.86, "PBEsol": -1.79, "RPBE": -1.7}, {"member": "Ti", "r²SCAN": -0.23, "PBEsol": -0.21, "RPBE": -0.21}, {"member": "Mn", "r²SCAN": -0.15, "PBEsol": -0.07, "RPBE": -0.1}, {"member": "Co", "r²SCAN": -0.11, "RPBE": -0.07}, {"member": "Cu", "r²SCAN": -0.21, "PBEsol": -0.22, "RPBE": -0.21}, {"member": "Mo", "PBEsol": -0.19}, {"member": "Ru", "r²SCAN": -0.06, "PBEsol": -0.05, "RPBE": -0.05}, {"member": "Ta", "r²SCAN": -0.27, "PBEsol": -0.26, "RPBE": -0.24}, {"member": "W", "RPBE": -0.19}, {"member": "Th", "r²SCAN": -2.37, "PBEsol": -2.29, "RPBE": -2.13}]}, {"quantity": "change in the ideal work of separation, in eV for each guest, when the boundary is parted into two free faces, with the guest in its lowest form on or just under either face", "methods_and_checks": [{"for": ["H", "B", "C", "N", "O", "F", "Mg", "Al", "Si", "P", "S", "Cl", "Ti", "Cu", "Mo", "Ru", "Ta", "W", "Th"], "about": "r²SCAN relaxations, from a learned potential's search, with the other methods as single points on those structures, scaled to their own lattices. They're at 0 K, with one guest in a small periodic cell. In our tests on 14 cases in metals, twice the area moved the lowest segregation energy by 0.04 eV on average (6% of the mean size, and at most 0.20 eV), and the change in the work of separation by 0.05 eV on average (5% of the mean size, and at most 0.39 eV). Harder searches on other potentials found a form over 0.05 eV lower, in the bulk or at the boundary, in none of 40 random cases, and on the faces in 1 of 40. This sort passed its lab check, of the sign of a guest's effect on cohesion in metals. Most of those measurements are loose, and the size of the change is unchecked."}, {"for": ["Mn", "Co"], "about": "r²SCAN relaxations, from a learned potential's search, with the other methods as single points on those structures, scaled to their own lattices. They're at 0 K, with one guest in a small periodic cell. In our tests on 14 cases in metals, twice the area moved the lowest segregation energy by 0.04 eV on average (6% of the mean size, and at most 0.20 eV), and the change in the work of separation by 0.05 eV on average (5% of the mean size, and at most 0.39 eV). Harder searches on other potentials found a form over 0.05 eV lower, in the bulk or at the boundary, in none of 40 random cases, and on the faces in 1 of 40. This sort passed its lab check, of the sign of a guest's effect on cohesion in metals. Most of those measurements are loose, and the size of the change is unchecked."}], "members": [{"member": "H", "r²SCAN": -0.82, "PBEsol": -0.77, "RPBE": -0.78}, {"member": "B", "r²SCAN": 0.0, "PBEsol": 0.17, "RPBE": 0.09}, {"member": "C", "r²SCAN": -0.6, "PBEsol": -0.54, "RPBE": -0.58}, {"member": "N", "r²SCAN": -2.32, "PBEsol": -2.21, "RPBE": -2.4}, {"member": "O", "r²SCAN": -3.46, "PBEsol": -3.68, "RPBE": -3.47}, {"member": "F", "r²SCAN": -3.12, "PBEsol": -3.34, "RPBE": -3.26}, {"member": "Mg", "r²SCAN": -1.02, "PBEsol": -1.26, "RPBE": -0.9}, {"member": "Al", "r²SCAN": -0.64, "PBEsol": -0.79, "RPBE": -0.51}, {"member": "Si", "r²SCAN": -0.94, "PBEsol": -1.08, "RPBE": -0.8}, {"member": "P", "r²SCAN": -1.53, "PBEsol": -1.46, "RPBE": -1.47}, {"member": "S", "r²SCAN": -3.6, "PBEsol": -3.48, "RPBE": -3.45}, {"member": "Cl", "r²SCAN": -4.97, "PBEsol": -4.78, "RPBE": -4.84}, {"member": "Ti", "r²SCAN": -0.35, "PBEsol": -0.32, "RPBE": -0.31}, {"member": "Mn", "r²SCAN": -0.44}, {"member": "Co", "r²SCAN": -0.32, "RPBE": -0.19}, {"member": "Cu", "r²SCAN": -0.6, "PBEsol": -0.68, "RPBE": -0.6}, {"member": "Mo", "r²SCAN": -0.21, "RPBE": -0.19}, {"member": "Ru", "r²SCAN": -0.07, "PBEsol": -0.07, "RPBE": -0.07}, {"member": "Ta", "r²SCAN": -0.25, "PBEsol": -0.23, "RPBE": -0.23}, {"member": "W", "r²SCAN": -0.21, "PBEsol": -0.19, "RPBE": -0.19}, {"member": "Th", "r²SCAN": -2.52, "PBEsol": -2.52, "RPBE": -2.1}]}]}